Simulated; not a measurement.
{"material": "R-3m GeSb₂Te₄(0001) on I-42d AgInSe₂(101)", "family": "junctions of semiconductors and insulators", "design": {"substrate": "AgInSe2", "film": "GeSb2Te4", "fit": 1}, "method": "One abrupt interface between two stoichiometric slabs in vacuum, at 0 K, with the film strained to the substrate. Indices are on the axes of each space group's standard setting. Each crystal was relaxed beforehand in r²SCAN+rVV10 in VASP. The learned potential PET-MAD ranked its faces and endings, and with D3 chose the arrangement, and but for magnetic metals and some other magnets set the film's thinning and inner displacements and each slab's far face, which DFT holds as they are. r²SCAN+rVV10 in our DFT code (PAW, 480 eV, dipole correction) relaxed up to 6 Å on each side of the interface, and the same atoms of each slab alone, for up to three pairs of endings. The values are those of the pair with the highest work of separation less the cost of its two cuts, which is the potential's less what the bare slabs gain in DFT. Band edges are those of the unstrained bulk crystals in HSE06, plus any spin–orbit shift, lined up by the atoms' potentials in each slab's middle, and followed to the interface along any field there. The spin–orbit shifts of GeSb₂Te₄ are HSE06's own, on that build. They're how far the whole zone's edges move, against the mean potential, when the coupling is turned on. The spin–orbit shifts of AgInSe₂ are from r²SCAN in VASP.", "check_against_measurements": {"summary": "The valence offsets were compared with published measurements on 103 pairs, whatever face was measured, and the conduction offsets on 40, many of them derived from measured gaps. They were 0.91 and 0.93 eV off (root mean square). Half of the valence offsets were within 0.38 eV, but 19 missed by over 1 eV, and the worst by 3.9 eV. Sorted afterwards, those with a face that is said to be made neutral by a partly filled plane, or with a warning of a field, did no better than predicting no change, and those with a gap of over 6 eV were about 1.2 eV off. The work and the dipole are unchecked. About a fifth of the library was added after this comparison: most of its magnets, ordered alloys and semimetals, every crystal of over 24 atoms, and those with Pr, Nd or a noble gas.", "properties": {"valence offset": {"bar": "missed, with a mean error in a change of 0.92 eV, against a bar of 0.35 and 1.76 for predicting no change", "least_change_taken_as_resolved": "0.95 eV"}, "conduction offset": {"bar": "missed, with a mean error in a change of 0.70 eV, against a bar of 0.35 and 1.42 for predicting no change", "least_change_taken_as_resolved": "0.95 eV"}}}, "known_limit": "Our DFT code often warns that a k-mesh, which is shifted off Γ, lacks the crystal's symmetry. For 107 bulk crystals with that warning, the HSE06 gaps were within 0.1 eV of VASP's. Its effect on the slabs is untested.", "warnings": ["GeSb₂Te₄ is a small ordered cell, which stands for a crystal whose mixed atoms are usually disordered. Its gap and band edges may differ from a random one's by a few tenths of an eV.", "Nothing tests how far the two crystals would react in time, or whether this interface could be grown. Other faces, endings or oxygen contents can give very different values."], "caution": "Some of these results are doubtful; see the notes after them.", "substrate": {"formula": "AgInSe2", "space_group": "I-42d", "lattice_lengths_A": [6.128, 6.128, 11.779], "face": "(101)", "cells_in_the_ending": 1, "outer_planes_before_relaxing": "Ag, Se at 0.7 Å, Ag at 1.4 Å, Se at 2.1 Å", "on_the_relaxed_bare_face": "each element's outermost atom lies at a depth of 0.0 Å for Se, 0.7 Å for Ag and 2.3 Å for In", "hse06_gap_eV": 0.88, "r2scan_rvv10_gap_without_spin_orbit_coupling_eV": 0.36, "spin_orbit_coupling_included": true, "bare_ionisation_energy_eV": 5.85, "bare_electron_affinity_eV": 4.97}, "film": {"formula": "GeSb2Te4", "space_group": "R-3m", "lattice_lengths_A": [4.26, 4.26, 41.25], "face": "(0001)", "cells_in_the_ending": 1, "outer_planes_before_relaxing": "Te, Sb at 1.7 Å", "on_the_relaxed_bare_face": "each element's outermost atom lies at a depth of 0.0 Å for Te, 1.7 Å for Sb and 5.5 Å for Ge", "note": "The lattice lengths are the unstrained crystal's, and the bare levels the strained film's.", "hse06_gap_eV": 0.12, "r2scan_rvv10_gap_without_spin_orbit_coupling_eV": 0.31, "spin_orbit_coupling_included": true, "bare_ionisation_energy_eV": 4.51, "bare_electron_affinity_eV": 4.39}, "fit": "8 cells of GeSb₂Te₄(0001) on 3 of AgInSe₂(101), with [10-10] along [11-1], in 122.1 Å² and 232 atoms; the film is strained by −0.2% and −2.7% in the plane and +1.6% along its normal", "values": {"valence_offset_eV": 0.99, "conduction_offset_eV": 0.23, "work_of_separation_J_per_m2": 0.25, "shortest_distance_across_A": 2.97, "interface_dipole_eV": -0.35, "alignment": "a broken gap (type III), with the lower conduction edge in AgInSe₂ and the higher valence edge in GeSb₂Te₄"}, "standard_errors": {"valence_offset_eV": 0.2, "conduction_offset_eV": 0.2, "interface_dipole_eV": 0.2}, "definitions": {"valence_offset_eV": "The film's valence edge less the substrate's.", "conduction_offset_eV": "The film's conduction edge less the substrate's.", "work_of_separation_J_per_m2": "The energy to part the interface into two relaxed slabs, with the film still strained.", "shortest_distance_across_A": "The shortest distance between an atom of the substrate and one of the film.", "interface_dipole_eV": "How far joining raises the film's levels against the substrate's, from where a common vacuum level puts them.", "standard_errors": "Rough allowances for tied endings, a field in a slab, charge in r²SCAN's bands or a semimetal's gap on the k-mesh. They aren't statistical, and leave out the method's own error."}, "search": ["the learned potential PET-MAD, with D3's dispersion, relaxed 32 placings of 2 pairs of endings, and has a work of separation of 0.26 J/m² for this one", "AgInSe₂ ends, before relaxing and in one cell of its face, in Ag, Se at 0.7 Å, Ag at 1.4 Å, Se at 2.1 Å", "GeSb₂Te₄ ends, before relaxing and in one cell of its face, in Te, Sb at 1.7 Å"], "other_endings": ["in the same DFT with AgInSe₂ ending in Se, In at 0.7 Å, Se at 1.3 Å, In at 2.0 Å, which ranks 0.02 J/m² behind: valence offset +1.22 eV, conduction offset +0.46 eV, dipole −0.21 eV and work of separation 0.23 J/m², with a bare ionisation energy of 5.94 eV for AgInSe₂ and Te–Se nearest across (its joined cell's furthest atom, of In, moved 0.84 Å; less sure, for charge in r²SCAN's own bands)"], "bonding": "shortest distance across 2.97 Å (Te–Ag, the film's atom first); contacts within 1.17 times their covalent radii and 0.7 Å of both atoms' shortest: Te–Ag 2.5 per nm² at 2.97–3.16 Å", "structure": {"cell_A": [[-3.064, 6.639, 0.0], [-15.321, -6.639, 0.0], [0.0, 0.0, 67.2]], "symbols": "Se In Se In Se Ag Se Ag Se In Se In Se Ag Se Ag Se In Se In Se Ag Se Ag Se In Se In Se Ag Se Ag Se In Se In Se Ag Se Ag Se In Se In Se Ag Se Ag Se In Se In Se Ag Se Ag Se In Se In Se Ag Se Ag Se In Se In Se Ag Se Ag Se In Se In Se Ag Se Ag Se In Se In Se Ag Se Ag Se In Se In Se Ag Se Ag Se In Se In Se Ag Se Ag Se In Se In Se Ag Se Ag Se In Se In Se Ag Se Ag Te Sb Te Ge Te Sb Te Te Sb Te Ge Te Sb Te Te Sb Te Ge Te Sb Te Te Sb Te Ge Te Sb Te Te Sb Te Ge Te Sb Te Te Sb Te Ge Te Sb Te Te Sb Te Ge Te Sb Te Te Sb Te Ge Te Sb Te Te Sb Te Ge Te Sb Te Te Sb Te Ge Te Sb Te Te Sb Te Ge Te Sb Te Te Sb Te Ge Te Sb Te Te Sb Te Ge Te Sb Te Te Sb Te Ge Te Sb Te Te Sb Te Ge Te Sb Te Te Sb Te Ge Te Sb Te", "substrate_atoms": 120, "positions_from_the_learned_potential_A": [[-4.45, -1.46, 6.9], [-9.59, 0.45, 8.19], [-10.76, 2.68, 7.81], [-6.15, -2.09, 8.71], [-1.35, 0.04, 9.56], [-5.9, 2.18, 10.05], [-7.72, 3.96, 10.8], [-3.08, -0.67, 11.44], [-10.72, 1.38, 12.2], [-9.19, 3.38, 12.85], [-4.56, 5.39, 13.53], [-6.13, 0.77, 14.21], [-7.66, 2.76, 14.86], [-6.13, 4.79, 15.57], [-10.76, 0.17, 16.25], [-9.19, 2.18, 16.93], [-4.6, 4.21, 17.63], [-6.13, -0.43, 18.29], [-7.63, 1.58, 18.96], [-6.13, 3.59, 19.64], [-4.6, -1.05, 20.3], [-9.19, 0.98, 21.0], [-10.76, 3.0, 21.68], [-6.13, -1.63, 22.36], [-7.66, 0.4, 23.07], [-6.13, 2.4, 23.72], [-7.63, 4.41, 24.4], [-3.06, -0.22, 25.08], [-10.72, 1.78, 25.73], [-9.19, 3.81, 26.44], [-4.63, 5.82, 27.12], [-6.13, 1.2, 27.8], [-7.64, 3.25, 28.5], [-6.09, 5.21, 29.17], [-10.61, 0.6, 29.76], [-9.12, 2.61, 30.53], [-4.47, 4.76, 31.18], [-12.51, 0.53, 31.43], [-8.1, 1.83, 32.74], [-6.14, 3.36, 32.41], [-16.71, -1.46, 6.9], [-3.46, 0.45, 8.19], [-4.63, 2.68, 7.81], [-3.08, 4.54, 8.71], [-13.61, 0.04, 9.56], [-15.09, -4.46, 10.05], [-16.92, -2.68, 10.8], [-15.34, -0.67, 11.44], [-4.6, 1.38, 12.2], [-3.06, 3.38, 12.85], [-13.76, -1.25, 13.53], [-15.32, -5.87, 14.21], [-1.53, 2.76, 14.86], [-15.32, -1.85, 15.57], [-4.63, 0.17, 16.25], [-3.06, 2.18, 16.93], [-13.79, -2.43, 17.63], [-3.06, 6.21, 18.29], [-1.5, 1.58, 18.96], [-15.32, -3.04, 19.64], [-16.85, -1.05, 20.3], [-3.06, 0.98, 21.0], [-4.63, 3.0, 21.68], [-3.06, 5.01, 22.36], [-1.53, 0.4, 23.07], [-15.32, -4.24, 23.72], [-16.82, -2.23, 24.4], [-15.32, -0.22, 25.08], [-4.6, 1.78, 25.73], [-3.06, 3.81, 26.44], [-13.82, -0.82, 27.12], [-15.32, -5.44, 27.8], [-16.81, -3.39, 28.48], [-15.25, -1.45, 29.19], [-4.47, 0.65, 29.77], [-2.98, 2.69, 30.51], [-13.65, -1.96, 31.19], [-6.39, 0.51, 31.42], [-1.98, 2.02, 32.75], [-15.11, -3.33, 32.78], [-10.58, -1.46, 6.9], [-15.72, 0.45, 8.19], [-13.83, -3.96, 7.81], [-12.28, -2.09, 8.71], [-7.48, 0.04, 9.56], [-12.03, 2.18, 10.05], [-10.79, -2.68, 10.8], [-9.21, -0.67, 11.44], [-13.79, -5.26, 12.2], [-12.26, -3.26, 12.85], [-7.63, -1.25, 13.53], [-12.26, 0.77, 14.21], [-10.72, -3.87, 14.86], [-9.19, -1.85, 15.57], [-16.89, 0.17, 16.25], [-12.26, -4.46, 16.93], [-7.66, -2.43, 17.63], [-12.26, -0.43, 18.29], [-13.76, 1.58, 18.96], [-9.19, -3.04, 19.64], [-10.72, -1.05, 20.3], [-15.32, 0.98, 21.0], [-13.82, -3.64, 21.68], [-12.26, -1.63, 22.36], [-13.79, 0.4, 23.07], [-12.26, 2.4, 23.72], [-10.69, -2.23, 24.4], [-9.19, -0.22, 25.08], [-13.79, -4.86, 25.73], [-12.26, -2.83, 26.44], [-7.69, -0.82, 27.12], [-12.26, 1.2, 27.8], [-10.72, -3.42, 28.5], [-9.14, -1.47, 29.17], [-16.78, 0.59, 29.78], [-12.2, -4.06, 30.53], [-7.58, -1.98, 31.21], [-15.61, -6.01, 31.49], [-14.33, 1.73, 32.75], [-9.33, -3.32, 32.43], [-1.14, 2.43, 60.3], [-2.56, 0.48, 58.58], [-0.15, 0.19, 56.54], [-1.19, 2.38, 54.86], [-2.6, 0.43, 53.15], [-3.62, 2.65, 51.11], [-1.21, 2.36, 49.38], [-2.58, 0.46, 46.37], [-0.16, 0.17, 44.64], [-1.19, 2.38, 42.6], [-2.6, 0.44, 40.89], [-3.62, 2.61, 39.23], [-1.23, 2.32, 37.11], [-2.65, 0.28, 35.48], [-4.97, 0.77, 60.3], [-6.39, -1.18, 58.58], [-3.98, -1.47, 56.54], [-5.02, 0.72, 54.86], [-6.43, -1.23, 53.15], [-7.45, 0.99, 51.11], [-5.04, 0.7, 49.38], [-6.41, -1.2, 46.37], [-3.99, -1.49, 44.64], [-5.02, 0.72, 42.6], [-6.43, -1.22, 40.89], [-7.45, 1.0, 39.24], [-5.04, 0.64, 37.19], [-6.47, -1.26, 35.4], [-4.59, 4.92, 60.3], [-6.01, 2.97, 58.58], [-3.6, 2.68, 56.54], [-4.64, 4.87, 54.86], [-6.05, 2.92, 53.15], [-4.01, -1.5, 51.11], [-4.65, 4.85, 49.38], [-6.03, 2.95, 46.37], [-3.61, 2.66, 44.64], [-4.63, 4.87, 42.6], [-6.04, 2.93, 40.89], [-4.02, -1.53, 39.22], [-4.65, 4.81, 37.22], [-6.01, 2.9, 35.47], [-8.8, -0.89, 60.3], [-10.22, -2.84, 58.58], [-7.81, -3.13, 56.54], [-8.85, -0.94, 54.86], [-10.26, -2.89, 53.15], [-11.28, -0.67, 51.11], [-8.87, -0.96, 49.38], [-10.24, -2.86, 46.37], [-7.82, -3.15, 44.64], [-8.85, -0.94, 42.6], [-10.26, -2.88, 40.89], [-11.3, -0.68, 39.2], [-8.88, -0.96, 37.17], [-10.23, -2.86, 35.44], [-8.42, 3.26, 60.3], [-9.84, 1.31, 58.58], [-7.43, 1.02, 56.54], [-8.47, 3.21, 54.86], [-9.88, 1.26, 53.15], [-7.84, -3.16, 51.11], [-8.48, 3.19, 49.38], [-9.86, 1.29, 46.37], [-7.44, 1.0, 44.64], [-8.46, 3.21, 42.6], [-9.87, 1.27, 40.89], [-7.84, -3.16, 39.18], [-8.53, 3.18, 37.14], [-10.02, 1.22, 35.45], [-12.63, -2.55, 60.3], [-14.05, -4.5, 58.58], [-11.64, -4.79, 56.54], [-12.68, -2.6, 54.86], [-14.09, -4.54, 53.15], [-15.11, -2.33, 51.11], [-12.7, -2.62, 49.38], [-14.07, -4.52, 46.37], [-11.65, -4.81, 44.64], [-12.68, -2.6, 42.6], [-14.09, -4.54, 40.89], [-15.13, -2.33, 39.15], [-12.72, -2.63, 37.14], [-14.16, -4.54, 35.36], [-12.25, 1.6, 60.3], [-13.67, -0.35, 58.58], [-11.26, -0.64, 56.54], [-12.3, 1.55, 54.86], [-13.71, -0.4, 53.15], [-11.67, -4.82, 51.11], [-12.31, 1.53, 49.38], [-13.69, -0.37, 46.37], [-11.27, -0.66, 44.64], [-12.29, 1.55, 42.6], [-13.7, -0.39, 40.89], [-11.69, -4.83, 39.26], [-12.34, 1.5, 37.18], [-13.73, -0.49, 35.43], [-16.08, -0.06, 60.3], [-2.18, 4.63, 58.58], [-15.09, -2.3, 56.54], [-16.13, -0.11, 54.86], [-2.22, 4.58, 53.15], [-0.18, 0.16, 51.11], [-16.14, -0.13, 49.38], [-2.2, 4.61, 46.37], [-15.1, -2.32, 44.64], [-16.12, -0.11, 42.6], [-2.21, 4.59, 40.89], [-0.17, 0.16, 39.22], [-16.15, -0.18, 37.15], [-2.27, 4.57, 35.43]], "relaxed_positions_A": [[-4.45, -1.46, 6.9], [-9.59, 0.45, 8.19], [-10.76, 2.68, 7.81], [-6.15, -2.09, 8.71], [-1.35, 0.04, 9.56], [-5.9, 2.18, 10.05], [-7.72, 3.96, 10.8], [-3.08, -0.67, 11.44], [-10.72, 1.38, 12.2], [-9.19, 3.38, 12.85], [-4.56, 5.39, 13.53], [-6.13, 0.77, 14.21], [-7.66, 2.76, 14.86], [-6.13, 4.79, 15.57], [-10.76, 0.17, 16.25], [-9.19, 2.18, 16.93], [-4.6, 4.21, 17.63], [-6.13, -0.43, 18.29], [-7.63, 1.58, 18.96], [-6.13, 3.59, 19.64], [-4.6, -1.05, 20.3], [-9.19, 0.98, 21.0], [-10.76, 3.0, 21.68], [-6.13, -1.63, 22.36], [-7.66, 0.4, 23.07], [-6.13, 2.4, 23.72], [-7.63, 4.41, 24.4], [-3.06, -0.22, 25.08], [-10.72, 1.78, 25.73], [-9.19, 3.81, 26.44], [-4.63, 5.82, 27.12], [-6.13, 1.2, 27.8], [-7.65, 3.25, 28.5], [-6.1, 5.21, 29.18], [-10.63, 0.6, 29.76], [-9.13, 2.61, 30.54], [-4.49, 4.75, 31.17], [-12.5, 0.5, 31.47], [-8.1, 1.81, 32.72], [-6.12, 3.32, 32.45], [-16.71, -1.46, 6.9], [-3.46, 0.45, 8.19], [-4.63, 2.68, 7.81], [-3.08, 4.54, 8.71], [-13.61, 0.04, 9.56], [-15.09, -4.46, 10.05], [-16.92, -2.68, 10.8], [-15.34, -0.67, 11.44], [-4.6, 1.38, 12.2], [-3.06, 3.38, 12.85], [-13.76, -1.25, 13.53], [-15.32, -5.87, 14.21], [-1.53, 2.76, 14.86], [-15.32, -1.85, 15.57], [-4.63, 0.17, 16.25], [-3.06, 2.18, 16.93], [-13.79, -2.43, 17.63], [-3.06, 6.21, 18.29], [-1.5, 1.58, 18.96], [-15.32, -3.04, 19.64], [-16.85, -1.05, 20.3], [-3.06, 0.98, 21.0], [-4.63, 3.0, 21.68], [-3.06, 5.01, 22.36], [-1.53, 0.4, 23.07], [-15.32, -4.24, 23.72], [-16.82, -2.23, 24.4], [-15.32, -0.22, 25.08], [-4.6, 1.78, 25.73], [-3.06, 3.81, 26.44], [-13.82, -0.82, 27.12], [-15.32, -5.44, 27.8], [-16.81, -3.39, 28.46], [-15.26, -1.45, 29.2], [-4.48, 0.66, 29.77], [-2.97, 2.69, 30.51], [-13.67, -1.97, 31.2], [-6.36, 0.49, 31.44], [-1.98, 2.0, 32.73], [-15.1, -3.37, 32.8], [-10.58, -1.46, 6.9], [-15.72, 0.45, 8.19], [-13.83, -3.96, 7.81], [-12.28, -2.09, 8.71], [-7.48, 0.04, 9.56], [-12.03, 2.18, 10.05], [-10.79, -2.68, 10.8], [-9.21, -0.67, 11.44], [-13.79, -5.26, 12.2], [-12.26, -3.26, 12.85], [-7.63, -1.25, 13.53], [-12.26, 0.77, 14.21], [-10.72, -3.87, 14.86], [-9.19, -1.85, 15.57], [-16.89, 0.17, 16.25], [-12.26, -4.46, 16.93], [-7.66, -2.43, 17.63], [-12.26, -0.43, 18.29], [-13.76, 1.58, 18.96], [-9.19, -3.04, 19.64], [-10.72, -1.05, 20.3], [-15.32, 0.98, 21.0], [-13.82, -3.64, 21.68], [-12.26, -1.63, 22.36], [-13.79, 0.4, 23.07], [-12.26, 2.4, 23.72], [-10.69, -2.23, 24.4], [-9.19, -0.22, 25.08], [-13.79, -4.86, 25.73], [-12.26, -2.83, 26.44], [-7.69, -0.82, 27.12], [-12.26, 1.2, 27.8], [-10.72, -3.42, 28.49], [-9.15, -1.47, 29.18], [-16.78, 0.59, 29.77], [-12.2, -4.05, 30.53], [-7.59, -1.99, 31.21], [-15.59, -6.05, 31.5], [-14.33, 1.72, 32.74], [-9.31, -3.35, 32.46], [-1.12, 2.44, 60.32], [-2.54, 0.49, 58.6], [-0.13, 0.2, 56.56], [-1.17, 2.39, 54.88], [-2.58, 0.44, 53.17], [-3.6, 2.65, 51.13], [-1.19, 2.36, 49.4], [-2.56, 0.47, 46.39], [-0.14, 0.18, 44.66], [-1.17, 2.39, 42.62], [-2.58, 0.45, 40.91], [-3.6, 2.62, 39.23], [-1.21, 2.33, 37.11], [-2.65, 0.3, 35.5], [-4.95, 0.78, 60.32], [-6.37, -1.17, 58.6], [-3.96, -1.46, 56.56], [-5.0, 0.73, 54.88], [-6.41, -1.22, 53.17], [-7.43, 0.99, 51.13], [-5.02, 0.7, 49.4], [-6.39, -1.19, 46.39], [-3.97, -1.48, 44.66], [-5.0, 0.73, 42.62], [-6.41, -1.21, 40.91], [-7.45, 1.01, 39.24], [-5.03, 0.64, 37.21], [-6.47, -1.24, 35.42], [-4.57, 4.93, 60.32], [-5.99, 2.98, 58.6], [-3.58, 2.68, 56.56], [-4.62, 4.88, 54.88], [-6.03, 2.93, 53.17], [-3.99, -1.5, 51.13], [-4.63, 4.85, 49.4], [-6.01, 2.96, 46.39], [-3.59, 2.67, 44.66], [-4.61, 4.88, 42.62], [-6.02, 2.94, 40.91], [-4.01, -1.52, 39.22], [-4.64, 4.82, 37.24], [-6.0, 2.91, 35.48], [-8.78, -0.88, 60.32], [-10.2, -2.83, 58.6], [-7.79, -3.12, 56.56], [-8.83, -0.93, 54.88], [-10.24, -2.88, 53.17], [-11.26, -0.67, 51.13], [-8.85, -0.96, 49.4], [-10.22, -2.85, 46.39], [-7.8, -3.14, 44.66], [-8.83, -0.93, 42.62], [-10.24, -2.87, 40.91], [-11.29, -0.68, 39.2], [-8.87, -0.96, 37.18], [-10.23, -2.85, 35.45], [-8.4, 3.27, 60.32], [-9.82, 1.32, 58.6], [-7.41, 1.03, 56.56], [-8.45, 3.22, 54.88], [-9.86, 1.27, 53.17], [-7.82, -3.15, 51.13], [-8.46, 3.19, 49.4], [-9.84, 1.3, 46.39], [-7.42, 1.01, 44.66], [-8.44, 3.22, 42.62], [-9.85, 1.28, 40.91], [-7.83, -3.16, 39.19], [-8.52, 3.19, 37.14], [-10.01, 1.24, 35.47], [-12.61, -2.54, 60.32], [-14.03, -4.49, 58.6], [-11.62, -4.78, 56.56], [-12.66, -2.59, 54.88], [-14.07, -4.54, 53.17], [-15.09, -2.32, 51.13], [-12.68, -2.62, 49.4], [-14.05, -4.51, 46.39], [-11.63, -4.8, 44.66], [-12.66, -2.59, 42.62], [-14.07, -4.53, 40.91], [-15.12, -2.31, 39.15], [-12.72, -2.63, 37.15], [-14.15, -4.53, 35.35], [-12.23, 1.61, 60.32], [-13.65, -0.34, 58.6], [-11.24, -0.63, 56.56], [-12.28, 1.56, 54.88], [-13.69, -0.39, 53.17], [-11.65, -4.81, 51.13], [-12.29, 1.53, 49.4], [-13.67, -0.36, 46.39], [-11.25, -0.65, 44.66], [-12.27, 1.56, 42.62], [-13.68, -0.38, 40.91], [-11.68, -4.82, 39.26], [-12.33, 1.51, 37.19], [-13.73, -0.47, 35.44], [-16.06, -0.05, 60.32], [-2.16, 4.64, 58.6], [-15.07, -2.29, 56.56], [-16.11, -0.1, 54.88], [-2.2, 4.59, 53.17], [-0.16, 0.16, 51.13], [-16.12, -0.13, 49.4], [-2.18, 4.62, 46.39], [-15.08, -2.31, 44.66], [-16.1, -0.1, 42.62], [-2.19, 4.6, 40.91], [-0.16, 0.18, 39.22], [-16.14, -0.18, 37.17], [-2.27, 4.58, 35.44]], "largest_force_eV_per_A": 0.025}, "notes_on_the_results": {"warnings": ["Spin–orbit coupling may close or invert GeSb₂Te₄'s gap, so its edges may be out by a few tenths of an eV.", "In r²SCAN's narrower gaps the two crystals' bands overlap, so charge that passes between them may make the offsets too small.", "Alone, the slab of AgInSe₂ has rearranged, moving an atom of Ag by 1.2 Å. Its bare levels are that slab's, and the work is measured against it.", "The comparison with measurements had no search of the whole zone, and took every spin–orbit shift from r²SCAN, so it doesn't test how the edges of GeSb₂Te₄ are found here."]}, "run_times": ["structure search with the learned potential PET-MAD and D3 (232 atoms): 309 s on 16 vCPUs (Intel Xeon).", "r²SCAN+rVV10 potentials and edges of a bulk crystal in our DFT code, 2 runs (7 to 8 atoms): 7 to 18 s each on 16 vCPUs (AMD EPYC, Intel Xeon).", "HSE06 band edges of a bulk crystal in our DFT code, 2 runs (7 to 8 atoms): 14 to 31 s each on 16 vCPUs (AMD EPYC).", "r²SCAN+rVV10 relaxation of a slab in our DFT code, 5 runs (112 to 232 atoms): 151 to 1,799 s each on 16 vCPUs (AMD EPYC, Intel Xeon).", "r²SCAN+rVV10 single point of a slab in our DFT code, 2 runs (232 atoms): 800 to 1,005 s each on 60 vCPUs (Intel Xeon).", "r²SCAN+rVV10 single point of a slab in our DFT code, 3 runs (112 to 120 atoms): 266 to 423 s each on 16 vCPUs (Intel Xeon).", "HSE06 band edges of AgInSe₂, at listed points and over the zone, in our DFT code (8 atoms): 24 s on 16 vCPUs (AMD EPYC).", "HSE06 band edges of GeSb₂Te₄, at listed points and over the zone, in our DFT code (7 atoms): 35 s on 16 vCPUs (Intel Xeon).", "HSE06 band edges of GeSb₂Te₄ over the zone, without and with spin–orbit coupling, each started from r²SCAN, in our DFT code (7 atoms): 131 s on 16 vCPUs (Intel Xeon)."]}